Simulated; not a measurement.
{"formula": "MgTaF6", "space_group": "C2/m", "property": "phonon spectrum", "method": {"name": "harmonic phonons by finite displacements in r²SCAN", "program": "Our DFT code for the forces and phonopy 4.13 for the interpolation, with our own scripts for the force constants and sums", "known_error": "In our tests of r²SCAN, 11 of 136 crystals with a measured structure had an imaginary mode, and in 7 crystals whose lowest mode was at 20i to 73i cm⁻¹, VASP's lay within 9 cm⁻¹ of it."}, "notes": ["The force constants are from frozen waves at 6 distinct wavevectors, on a superlattice that is at least 10 Å across.", "The LO–TO splitting is from Born charges and ε∞ found by perturbation theory in our DFT code with PBEsol+U, on the crystal as relaxed in PBEsol+U, with a U of 2.5 eV on Ta, so the longitudinal modes and the highest frequency are less sure than the rest.", "The zone's boundary is listed only where a wave doubles the cell.", "The dispersion's lines are in the reciprocal axes of the conventional cell, and run from Γ up to the wave that doubles the primitive cell. A point with * is interpolated, which is least sure for the lowest branches, and can make a real mode imaginary. At ζ = 0 the longitudinal modes have their shift for that direction. A mode with * that lies below the lowest calculated one may be the interpolation's own error.", "A negative frequency is an imaginary one.", "Wavevectors q are in the reciprocal axes of the conventional cell.", "The values leave out spin–orbit coupling.", "The remaining notes are on the crystal's structure and ground state.", "The magnetic orders were compared without spin–orbit coupling, which is strong on Ta, and can change which is lowest.", "r²SCAN can choose the wrong magnetic order, or give one to a crystal that really has none."], "caution": "Some of these results are doubtful; see the notes after them.", "values": {"has_imaginary_modes": true, "most_imaginary_frequency_cm-1": -24, "most_imaginary_at": "q = (1, 0, 0)", "highest_frequency_cm-1": 680, "optical_frequencies_at_gamma_cm-1": [-23, 87, 120, 125, 137, 167, 192, 239, 244, 249, 268, 270, 356, 367, 371, 446, 452, 508, 539, 541, 671], "frequencies_at_zone_boundary_cm-1": {"q = (1, 0, 0)": [-24, 46, 53, 92, 141, 157, 168, 175, 179, 184, 200, 218, 232, 237, 261, 373, 390, 406, 438, 513, 542, 549, 576, 654], "q = (1/2, 1/2, 1/2)": [51, 56, 84, 102, 124, 142, 154, 163, 182, 193, 203, 214, 222, 245, 274, 366, 383, 405, 445, 512, 541, 548, 579, 650], "q = (1/2, 1/2, 0)": [70, 79, 91, 105, 115, 120, 127, 159, 205, 212, 214, 228, 230, 268, 291, 341, 349, 389, 476, 486, 491, 508, 644, 680], "q = (1, 0, 1/2)": [70, 90, 102, 109, 126, 142, 160, 186, 195, 196, 216, 226, 249, 250, 254, 346, 355, 388, 489, 490, 508, 510, 611, 675], "q = (0, 0, 1/2)": [71, 83, 85, 110, 111, 114, 114, 168, 194, 206, 206, 223, 241, 265, 294, 342, 345, 389, 477, 489, 491, 511, 639, 679]}, "dispersion_cm-1": {"(ζ, 0, 0)": {"ζ = 0": [-23, 0, 0, 0, 87, 120, 125, 142, 188, 192, 244, 247, 249, 268, 270, 366, 371, 382, 446, 452, 520, 539, 654, 671], "ζ = 1/4*": [-24, 19, 21, 57, 96, 127, 132, 142, 192, 193, 238, 246, 248, 262, 268, 364, 374, 379, 445, 461, 520, 540, 645, 672], "ζ = 1/2*": [-25, 35, 37, 101, 118, 138, 144, 145, 192, 197, 220, 243, 244, 244, 263, 359, 381, 385, 442, 486, 522, 540, 624, 670], "ζ = 7/12*": [-25, 39, 42, 111, 128, 136, 147, 151, 191, 192, 218, 236, 242, 242, 262, 361, 384, 389, 441, 495, 523, 541, 615, 667], "ζ = 3/4*": [-25, 43, 50, 112, 136, 147, 150, 166, 180, 189, 218, 220, 237, 239, 261, 368, 388, 397, 440, 508, 532, 542, 596, 660], "ζ = 1": [-24, 46, 53, 92, 141, 157, 168, 175, 179, 184, 200, 218, 232, 237, 261, 373, 390, 406, 438, 513, 542, 549, 576, 654]}, "(0, ζ, 0)": {"ζ = 0": [-23, 0, 0, 0, 87, 125, 132, 137, 167, 192, 239, 244, 268, 270, 286, 356, 367, 386, 446, 452, 508, 541, 664, 671], "ζ = 1/4*": [31, 44, 51, 70, 100, 131, 134, 137, 168, 199, 232, 236, 261, 274, 288, 351, 369, 379, 456, 459, 503, 537, 655, 675], "ζ = 1/2*": [56, 72, 85, 102, 117, 122, 142, 154, 171, 213, 222, 223, 243, 268, 283, 348, 375, 381, 472, 479, 489, 533, 637, 672], "ζ = 3/4*": [39, 68, 83, 86, 136, 137, 153, 172, 173, 198, 209, 224, 243, 244, 263, 365, 385, 396, 453, 506, 507, 542, 608, 660], "ζ = 1": [-24, 46, 53, 92, 141, 157, 168, 175, 179, 184, 200, 218, 232, 237, 261, 373, 390, 406, 438, 513, 542, 549, 576, 654]}, "(0, 0, ζ)": {"ζ = 0": [-23, 0, 0, 0, 87, 120, 125, 158, 168, 192, 244, 249, 263, 268, 270, 356, 371, 388, 446, 452, 511, 539, 658, 671], "ζ = 1/8*": [18, 34, 34, 37, 89, 118, 128, 158, 171, 194, 235, 246, 262, 268, 276, 355, 366, 388, 451, 454, 509, 537, 654, 673], "ζ = 1/4*": [48, 61, 66, 66, 97, 114, 131, 157, 182, 197, 219, 239, 256, 266, 285, 351, 357, 389, 461, 464, 504, 529, 647, 677], "ζ = 3/8*": [64, 77, 83, 92, 107, 112, 126, 163, 195, 203, 205, 229, 247, 265, 292, 347, 347, 389, 471, 479, 496, 519, 641, 679], "ζ = 1/2": [71, 83, 85, 110, 111, 114, 114, 168, 194, 206, 206, 223, 241, 265, 294, 342, 345, 389, 477, 489, 491, 511, 639, 679]}}, "density_of_states": {"bin_width_cm-1": 40, "percent_of_modes": [1, 8, 11, 12, 9, 12, 10, 1, 3, 9, 0, 5, 6, 5, 1, 3, 5], "percent_imaginary": 0.2}, "mean_frequency_cm-1": null, "zero_point_energy_meV_per_atom": null, "vibrational_entropy_J_per_K_mol_atoms": null, "isochoric_heat_capacity_J_per_K_mol_atoms": null}, "structure": {"cell": {"a": 8.987, "b": 5.749, "c": 5.218, "beta": 120.56}, "sites": [["Mg", "2a", 0, 0, 0], ["Ta", "2d", 0, 0.5, 0.5], ["F", "4i", 0.2453, 0, 0.3213], ["F", "8j", 0.0485, 0.2436, 0.7852]], "relaxed_in": "r²SCAN", "starting_structure": "a guess, made by putting other elements into a structure that a learned potential had relaxed, and scaling its cell"}, "ground_state": {"method": "r²SCAN", "program": "our DFT code", "energy_above_hull_meV_per_atom": 74, "magnetic_order": "ferromagnetic", "kind_of_order_is_decided_in_this_method": false}, "notes_on_the_results": {"notes": ["There are imaginary modes at 2 of the 6 wavevectors that were calculated. The lowest calculated mode is 24i cm⁻¹ at the zone-boundary point q = (1, 0, 0). It has 100% of its kinetic energy on F. F moves furthest. So the crystal would probably distort at 0 K, unless zero-point motion prevents it. Heat can make such a structure stable, which harmonic phonons can't show.", "The optical frequencies at Γ are without the shift of the longitudinal modes, which takes none above the highest.", "The sums over the modes don't count as values, since they need every mode to be real. With every imaginary mode, which is 0.2% of all, taken as a real one of the same size, the sums over the zone give a mean frequency of 285 cm⁻¹, a zero-point energy of 53.0 meV per atom, and at 298 K an entropy of 25.1 and a heat capacity of 20.7 J/(K·mol of atoms). The lowest gap in the spectrum runs from 294 to 340 cm⁻¹.", "The forces are those of its calculated ferromagnetic order at 0 K.", "The remaining notes are on the crystal's structure and ground state.", "The crystal's relaxation began in space group Fm-3m with 8 atoms in the primitive cell, and didn't keep that symmetry.", "The magnetic order is undecided, since the lowest states are too close to rank with confidence.", "The gap depends on the order: in r²SCAN and on the same k-points, another state, with opposed spins and no net moment, has a gap that is 0.06 eV wider.", "Without a U, the gap in r²SCAN of a compound with moments on an open d shell can be several times too narrow."]}, "run_times": {"this_property": ["Our DFT code, r²SCAN single point, 69 runs (spin-polarised): from 9 s (8 atoms, 480 k-points) to 64 s (16 atoms, 240 k-points) on 16 vCPUs, summing to 36 min.", "Our DFT code, PBEsol+U single point, 3 runs (spin-polarised): from 11 s to 35 s (both of those: 32 atoms, 24 k-points) on 4 vCPUs, summing to 63 s.", "Our DFT code, PBEsol+U single point (32 atoms, 96 k-points, spin-polarised): 24 s on 16 vCPUs (Intel Xeon).", "Our DFT code, PBEsol+U search for the lowest filling of the orbitals (32 atoms, 9 k-points, spin-polarised, light settings): 5.5 min on 4 vCPUs (Intel Xeon).", "Our DFT code, PBEsol+U relaxation (32 atoms, 24 k-points, spin-polarised, 9 steps): 17 s on 16 vCPUs (AMD EPYC).", "Our DFT code, PBEsol+U single point with band energies (8 atoms, 336 k-points, bands at 150 k-points, spin-polarised): 11 s on 16 vCPUs (Intel Xeon).", "Our DFT code, PBEsol+U single point with band energies, 2 runs (8 atoms, 336 k-points, spin-polarised): 21 s (bands at 15 k-points) and 23 s (bands at 36 k-points) on 4 vCPUs (Intel Xeon).", "Our DFT code, PBEsol+U DFPT permittivity and Born charges with their ground state (8 atoms, 5×5×5 k-mesh, further k-points of its own for the field's response, spin-polarised): 14 s on 16 vCPUs (AMD EPYC).", "phonopy, phonon spectrum and thermal properties from given force constants (8 atoms): 3 s on 4 vCPUs (Intel Xeon).", "phonopy, phonon density of states from given force constants (8 atoms): 2 s on 4 vCPUs (Intel Xeon).", "phonopy, phonon dispersion from given force constants (8 atoms): 1 s on 4 vCPUs (Intel Xeon).", "Together these used 10 vCPU-hours."]}}